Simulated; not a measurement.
{"formula": "Fr3TlO2", "space_group": "P2_1/m", "property": "Bader charges", "method": {"name": "r²SCAN+rVV10, with Bader's analysis of the density", "program": "our DFT code", "known_error": "In our tests on over 100 crystals, our DFT code's and VASP's mean charges of an element differed by 0.01 e in the median, and by about 0.3 e at most, in perchlorates, where our DFT code's match a calculation with all the electrons."}, "notes": ["A Bader charge is not an oxidation state: in a salt it's usually smaller, and in an alloy it also counts how the atoms share the space.", "Our own script averages the atoms' charges, and gives any maximum of the density on a bond between two like atoms of a non-metal or metalloid to those atoms.", "The values leave out spin–orbit coupling.", "The remaining notes are on the crystal's structure and ground state.", "Nearly all the compounds of Fr from which the hull is built are copies of like elements' compounds, so a missing competing phase is likelier than usual.", "The gap in r²SCAN+rVV10 is typically 20 to 30% too narrow, by our tests."], "values": {"mean_charges_e": {"Fr": 0.76, "Tl": 0.36, "O": -1.32}, "mean_basin_volumes_Å3": {"Fr": 41.7, "Tl": 39.7, "O": 17.0}}, "structure": {"cell": {"a": 7.019, "b": 4.22, "c": 13.464, "beta": 94.42}, "sites": [["Fr", "2e", 0.1521, 0.25, 0.2556], ["Fr", "2e", 0.7544, 0.25, 0.4812], ["Fr", "2e", 0.7558, 0.25, 0.9982], ["Tl", "2e", 0.2923, 0.25, 0.7601], ["O", "2e", 0.075, 0.25, 0.6302], ["O", "2e", 0.0778, 0.25, 0.873]], "relaxed_in": "r²SCAN+rVV10", "starting_structure": "a guess, made by putting other elements into another crystal's structure, with its cell estimated from like compounds, by learned potentials and a fit to DFT's volumes"}, "ground_state": {"method": "r²SCAN+rVV10", "program": "our DFT code", "energy_above_hull_meV_per_atom": 0, "magnetic_order": "none"}, "notes_on_the_results": {"notes": ["The remaining notes are on the crystal's structure and ground state.", "The crystal's relaxation began in space group P-1 with 12 atoms in the primitive cell, and ended within 0.03 Å of the higher symmetry of space group P2_1/m."]}, "run_times": {"this_property": ["Our DFT code, r²SCAN+rVV10 single point with Bader charges (12 atoms, 96 k-points): 34 s on 16 vCPUs (Intel Xeon)."]}}